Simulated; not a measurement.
{"reaction": "RhHF5 + SiH4 → RhH2F4 + SiH3F", "what": "Exchange of ligands in the gas: F on Rh changes places with H on the Si of SiH4.", "about": "One reaction of two uncharged molecules in the gas. The first is a precursor for atomic layer or chemical vapour deposition, a fragment of one or the product of its earlier exchanges, and the other a co-reactant, etchant, by-product or radical that it may meet. Such reactions run where doses overlap, and are only analogues of those on a surface. The reaction was listed by rule, so the same pair may react faster in another way, and its molecules may never have been made. Each is taken as a monomer, though some, such as BH3 and many of Al's, dimerise. Formulas show which atoms are joined, and no multiple bonds.", "method": {"program": "PySCF 2.15.1, in Gaussian basis sets with density fitting. Elements beyond Kr have scalar-relativistic core potentials, and lighter ones no relativity.", "search": "The learned potential OrbMol-v2 searched each molecule's shapes, conformers and spins. It sought the path from random guesses with the bonds half made, and by drawing the free molecules together, and followed each saddle down on both sides. Isomers of one complex are taken to interconvert freely.", "structures": "The lowest few forms of each molecule and the lowest path's saddles were relaxed in ωB97X-D3(BJ), in def2-TZVP with def2-SVP on C and H. So were that path's intermediates, and the reactants' complex and the deepest one where the potential binds them by over 34 kJ/mol, in one whole spin. That functional also gave the harmonic vibrations (by finite differences), the dipoles, the Mayer bond orders and the Hirshfeld charges, whose free atoms are spherical, spin-restricted Hartree–Fock ones.", "energies": "Single points on those structures in def2-TZVPD, with no counterpoise correction. ωB97M-V is the main method, and each molecule has the spin that is lowest in it. Open shells are unrestricted, and so is a singlet saddle, pair's complex or molecule with a partly filled d shell, where ωB97X-D3(BJ) finds that lower. Those states were tested for stability only in that functional, from which the others start. The d⁰ molecules of Cr, Ru and Os were tested too, unless a doubt says otherwise, but are taken as open shells only where all four functionals prefer that by 8 kJ/mol or more, since exact exchange favours it. Other singlet molecules are restricted and untested. r²SCAN has no exact exchange, and usually puts barriers too low. Spin–orbit coupling is left out, but for the levels of free O, OH and halogen atoms, which are from separate first-order PBE0 runs in our DFT code.", "CCSD(T)": "On restricted Hartree–Fock orbitals with a frozen core, in def2-TZVPP, plus MP2's change on going to def2-QZVPP. It isn't extrapolated to a complete basis. Transition metals' outer s and p shells, and the d shells of Ga to Br and In to I, are correlated in these valence bases with no counterpoise correction, which overbinds their saddles and complexes (by up to 26 kJ/mol, or 39%, in a few tests in MP2).", "thermal_terms": "Ideal gases at 1 bar, of rigid rotors with unscaled harmonic vibrations, each in one conformer. The entropy of modes under about 100 cm⁻¹ is damped by Grimme's formula. All the methods share these terms."}, "known_errors": ["Against measurements on small molecules, ωB97M-V missed three of our five marks. Its reaction enthalpies are off by 7 kJ/mol on average (8%) in 27 cases with no transition metal, which passed, and by 20 (24%) in 14 with one, which missed. Its 16 rates of abstraction are off threefold on average, which passed. Its 12 other rates are off twentyfold, and their changes between like cases by 106%, which missed. The worst are its only two of transition metals: Ti(NMe2)4 with NH3 is ten million times too slow, for no known reason, and Fe(CO)4 with H2, which changes spin, 20,000 times too fast. Its 20 activation energies are off by 7 kJ/mol (42%), which missed. In that order CCSD(T), which lacks that Ti case, is off by 6%, 16%, elevenfold, eightfold and 21%. Four more cases have no calculated rate. Nearly all the rates are of silanes and germanes, and none is of Mo, W, Ru, Rh or Ir, nor of an exchange between centres, a silylation, an addition to an oxo or a transfer of O.", "In 47 random cases with a rate, most of them small, a separate search from other random starts gave one over ten times higher in 1 (2%), by 300,000 times, and over ten times lower in 2.", "DFT refines only the potential's lowest saddle for a stage, unless that fails. "], "caution": "Some of these results are doubtful; see the notes after them.", "molecules": {"RhHF5": {"spin": "quartet", "other_spins_over_it_kJ_mol": {"doublet, as one determinant that mixes spins (⟨S²⟩ is 1.76 in ωB97M-V), so the pure spin's gap can be far from this": {"ωB97M-V": 28.7, "PW6B95-D3(BJ)": 49.9, "PBE0-D3(BJ)": 57.0, "r²SCAN-D4": 146.2}}, "reacting_bonds": ["Rh–F 1.90 Å, order 0.77"], "charges_e": ["Rh +0.92"], "dipole_D": 2.24, "symmetry_number": 1}, "SiH4": {"spin": "singlet", "reacting_bonds": ["Si–H 1.48 Å, order 0.96"], "charges_e": ["Si +0.29"], "dipole_D": 0.0, "symmetry_number": 12}, "RhH2F4": {"spin": "quartet", "reacting_bonds": ["Rh–H 1.51 Å, order 0.87"], "charges_e": ["Rh +0.77"], "dipole_D": 0.02, "symmetry_number": 4}, "SiH3F": {"spin": "singlet", "reacting_bonds": ["Si–F 1.61 Å, order 1.06"], "charges_e": ["Si +0.43"], "dipole_D": 1.32, "symmetry_number": 3}}, "reaction_enthalpy_at_298_K_kJ_mol": {"ωB97M-V": -204.5, "PW6B95-D3(BJ)": -190.3, "PBE0-D3(BJ)": -181.7, "r²SCAN-D4": -121.1, "CCSD(T)": -226.1, "range": "105.0 kJ/mol, 57% of their mean size", "signs": "agree"}, "of_which_zero_point_kJ_mol": -11.6, "reaction_entropy_at_298_K_J_mol_K": 21.7, "ωB97M-V_reaction_free_energy_at_1_bar_kJ_mol": {"100 °C": -212.8, "200 °C": -215.5, "300 °C": -218.5, "400 °C": -221.6}, "paths": [{"whole_spin": "quartet", "tries": 240, "path": "None was found, which doesn't show that the reaction is slow.", "lowest_complexes_found": [{"what": "an intermediate that of the reacting bonds has only the old Rh–F and the new Si–F", "enthalpy_over_the_free_reactants_at_298_K_kJ_mol": {"ωB97M-V": -244.0, "PW6B95-D3(BJ)": -221.2, "PBE0-D3(BJ)": -209.7, "r²SCAN-D4": -149.6, "range": "94.4 kJ/mol, 46% of their mean size", "signs": "agree"}, "entropy_at_298_K_J_mol_K": -97.7, "parting": ["Rh–F 2.36 Å, order 0.14", "Si–H 3.26 Å, order 0.03"], "forming": ["Rh–H 6.52 Å, order 0.00", "Si–F 1.65 Å, order 0.86"], "charge_on_the_first_reactants_atoms_e": -0.25, "spin_on_them": 2.0}]}], "doubts": ["Some of these results are doubtful; see the notes after them."], "notes_on_the_results": {"caution": ["No doublet minimum was found for RhH2F4. In ωB97X-D3(BJ) every such start rearranged, the best to a form at least 426 kJ/mol lower, in which a new F–H bond has formed. So the values below are for a high-lying quartet, and not for what the pair would really form."], "doubts": ["CCSD(T) is unsure for RhHF5, whose T1 diagnostic is 0.085.", "In ωB97X-D3(BJ) RhHF5 has a doublet form at least 350 kJ/mol lower, in which a new F–H bond has formed and a ligand has left the Rh, so it may not last.", "In ωB97X-D3(BJ) RhH2F4 has a doublet form at least 426 kJ/mol lower, in which a new F–H bond has formed, so it may not last.", "In DFT a quartet complex of the two, or a descent from their saddle, relaxed to a form with a new H–H bond, which isn't listed. So the pair may lose H2 instead of giving these products."]}, "run_times": ["search over shapes, conformers and spins, with the learned potential OrbMol-v2, 4 runs (5 to 7 atoms): 13 to 30 s each on 4 vCPUs (AMD EPYC, Intel Xeon).", "ωB97X-D3(BJ) relaxations and vibrations, and single points in four functionals, in PySCF, 2 runs (7 atoms): 3,082 to 6,149 s each on 16 vCPUs (AMD EPYC).", "ωB97X-D3(BJ) relaxations and vibrations, and single points in four functionals, in PySCF, 2 runs (5 atoms): 24 to 30 s each on 4 vCPUs (AMD EPYC).", "search for a reaction's path, with the learned potential OrbMol-v2, 2 runs (12 atoms): 220 to 438 s each on 16 vCPUs (AMD EPYC, Intel Xeon).", "ωB97X-D3(BJ) relaxation of a complex, in PySCF (12 atoms): 2,644 s on 8 vCPUs (AMD EPYC).", "ωB97X-D3(BJ) relaxation of a complex, its vibrations, and single points in four functionals, in PySCF (12 atoms): 2,829 s on 8 vCPUs (Intel Xeon).", "CCSD(T) in a triple-zeta basis, and MP2 in that and a quadruple-zeta one, in PySCF, 2 runs (7 atoms): 2,745 to 5,362 s each on 16 vCPUs (AMD EPYC).", "CCSD(T) in a triple-zeta basis, and MP2 in that and a quadruple-zeta one, in PySCF, 2 runs (5 atoms): 18 to 38 s each on 4 vCPUs (AMD EPYC)."]}